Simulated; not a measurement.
{"formula": "TlScTe2", "space_group": "P6_3/mmc", "property": "band gap", "method": {"name": "HSE06, without phonons or spin–orbit coupling, but for the values that name the coupling", "program": "dft", "known_error": "In our tests on 56 compounds of Tl, Pb or Bi, HSE06 without spin–orbit coupling missed the measured gap by 0.5 eV on average, and was usually too wide."}, "notes": ["The change that spin–orbit coupling makes to the gap is from HSE06 made self-consistent with it.", "The gap with the coupling is the one to compare with measurement.", "In our tests on 16 gaps under 4 eV, HSE06 with the coupling was 0.2 eV narrower than measured on average, and it can be 1 eV narrower in an ionic crystal.", "The remaining notes are on the crystal's structure and ground state.", "The ground state's two gaps alone don't show whether spin–orbit coupling has inverted the bands."], "values": {"band_gap_eV": 0.52, "gap_type": "indirect", "valence_top_at": "Γ", "conduction_bottom_at": "K", "least_direct_gap_eV": 1.29, "least_direct_gap_at": "Γ", "band_gap_with_spin_orbit_eV": 0.21, "least_direct_gap_with_spin_orbit_eV": 1.1}, "structure": {"cell": {"a": 4.204, "c": 16.247}, "sites": [["Tl", "2c", "1/3", "2/3", 0.25], ["Sc", "2a", 0, 0, 0], ["Te", "4f", "1/3", "2/3", 0.602]], "relaxed_in": "r²SCAN+rVV10", "starting_structure": "a guess, made by putting other elements into another crystal's structure, and relaxing or resizing it with learned potentials"}, "ground_state": {"method": "r²SCAN+rVV10", "program": "dft", "energy_above_hull_meV_per_atom": 0, "band_gap_eV": 0.3, "band_gap_with_spin_orbit_eV": 0.05, "magnetic_order": "none"}, "run_times": {"this_property": ["HSE06 single point with band energies, 2 runs (8 atoms, bands at 4 k-points): 22 s (50 k-points) and 30 s (98 k-points) on 16 vCPUs (Intel Xeon).", "HSE06+SOC single point with band energies (8 atoms, 50 k-points, bands at 1 k-point): 47 s on 32 vCPUs (AMD EPYC).", "Together these used 39 vCPU-minutes."]}}